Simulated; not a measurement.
{"formula": "Ti3TaMn8", "space_group": "P3m1", "property": "orbital make-up of the electronic states", "method": {"name": "r²SCAN, with Löwdin's projections of the states", "program": "our DFT code", "known_error": "In our tests on 61 crystals, our DFT code and VASP agreed within 0.05 eV on a centre and 1 point on a share nine times in ten, but another choice of orbitals often changes a share by 10 to 60% of itself, and typically moves a centre by 0.1 eV, or by 0.3 for an early metal's d and 0.7 for a metal's p."}, "notes": ["Our DFT code projects the states on free atoms' orbitals, made orthogonal by Löwdin's method, and our own script averages over energy, so counts and shares are approximate.", "A shell's centre is the mean energy of the middle 80% of its filled states, over all its element's atoms, and its marks are the means around their 10% and 90% points. Its count includes its share of the bonds, so a formally empty shell has one too.", "Energies are from the Fermi level, and states are counted down to −12 eV, or −17 for Ti 3d and Ta 5d. A shell may have gaps between its marks, so its centre is a mean and needn't be a level. Weight in a distant band can pull a mark far out, and the centre too.", "Densities of states are of both spins, and are converged to about 5%, except beside narrow peaks and in dips. Those at the Fermi level are averaged over about 0.1 eV, so beside a steep edge they take in its tail.", "The rest of the states lies in shells that aren't named, such as most elements' outer s, or in no orbital, as between the atoms. Most metals' empty p shells aren't projected on, so their neighbours' counts and shares take in part of that weight.", "These states are calculated without spin–orbit coupling, which would split Ta 5d.", "The remaining notes are on the crystal's structure and ground state.", "A non-collinear magnetic order, of which none was calculated, may be lower.", "r²SCAN can give a metal moments that are too large, or that the real one lacks, and can choose the wrong order."], "caution": "The crystal's structure or ground state is in some doubt; see the notes after the results.", "values": {"filled_shells": {"Ti 3d": {"electrons_per_atom": 2.9, "centre_eV": -1.57, "lower_mark_eV": -3.9, "upper_mark_eV": -0.4}, "Ta 5d": {"electrons_per_atom": 4.2, "centre_eV": -2.14, "lower_mark_eV": -4.3, "upper_mark_eV": -0.6}, "Mn 3d": {"electrons_per_atom": 5.7, "centre_eV": -2.78, "lower_mark_eV": -4.2, "upper_mark_eV": -0.9}}, "states_at_the_fermi_level_per_eV_per_atom": 0.47, "mean_states_per_eV_per_atom_in_ranges_from_the_fermi_level": {"−1.5 to 0 eV": 1.06, "−0.3 to 0 eV": 0.56, "0 to 0.3 eV": 0.65, "0 to 1.5 eV": 1.21}, "shares_at_the_fermi_level_percent": {"Mn 3d": 46, "Ti 3d": 28, "Ta 5d": 10, "the rest": 17}, "states_at_the_fermi_level_per_eV_per_atom_of_its_element": {"Ti 3d": 0.52, "Ta 5d": 0.56, "Mn 3d": 0.32}}, "structure": {"cell": {"a": 4.985, "c": 7.923}, "sites": [["Ti", "1a", 0, 0, 0], ["Ti", "1a", 0, 0, 0.3601], ["Ti", "1b", "1/3", "2/3", 0.497], ["Ta", "1b", "1/3", "2/3", 0.8593], ["Mn", "1c", "2/3", "1/3", 0.4296], ["Mn", "1c", "2/3", "1/3", 0.9298], ["Mn", "3d", 0.4948, 0.5052, 0.1795], ["Mn", "3d", 0.8385, 0.1615, 0.6793]], "relaxed_in": "r²SCAN", "starting_structure": "a guess, made by putting other elements into another crystal's structure, and relaxing or resizing it with learned potentials"}, "ground_state": {"method": "r²SCAN", "program": "our DFT code", "energy_above_hull_meV_per_atom": 0, "magnetic_order": "antiferromagnetic"}, "notes_on_the_results": {"notes": ["Within 1.5 eV of the Fermi level the density of states, per eV and atom and averaged over about 0.1 eV, is highest (1.61) at +0.80 eV. Within 1.5 eV of the Fermi level it is lowest (0.47) at the Fermi level.", "The remaining notes are on the crystal's structure and ground state.", "In its magnetic order, a distortion strains the crystal by up to 1.5% and shifts atoms by up to 0.09 Å, which is averaged out in the structure that is given."]}, "run_times": {"this_property": ["Our DFT code, r²SCAN single point with density of states (24 atoms, 140 k-points, 936-point k-mesh for the density of states, spin-polarised): 12 min on 16 vCPUs (AMD EPYC)."]}}